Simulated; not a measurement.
{"formula": "Ti10GaSb5", "space_group": "I422", "property": "plasma frequency and Fermi velocity", "method": {"name": "r²SCAN", "program": "The DFT code and BoltzTraP2 26.3.1", "known_error": "In our tests on 28 metals, its plasma frequencies missed the measured ones by 13% in the median and were mostly too high, most of all in the magnets Fe and FeSn, at 1.7 and 2.6 times the measured."}, "notes": ["BoltzTraP2 interpolated the bands from 468 irreducible k-points. The sums over the Fermi surface are at 300 K, without spin–orbit coupling. The plasma frequency is Drude's, unscreened. All electrons are taken to have one mean free path λ, which isn't calculated. Correlations that make electrons heavier are left out.", "These are the figures of the magnetic order that is given, and can change much with that order."], "caution": "The crystal's structure or ground state is in some doubt; see the notes after the results.", "structure": {"cell": {"a": 10.468, "c": 5.283}, "sites": [["Ti", "4c", 0, 0.5, 0], ["Ti", "16k", 0.0756, 0.222, 0.2414], ["Ga", "2a", 0, 0, 0], ["Sb", "2b", 0, 0, 0.5], ["Sb", "8j", 0.1636, 0.6636, 0.25]], "relaxed_in": "r²SCAN", "starting_structure": "a guess, made by putting other elements into another crystal's structure, and relaxing or resizing it with learned potentials"}, "values": {"plasma_frequency_eV": 2.1, "rms_fermi_velocity_1e5_m_per_s": 1.9, "resistivity_times_mean_free_path_1e-16_ohm_m2": 23.0, "lowest_plasma_frequency_eV": 1.7, "highest_plasma_frequency_eV": 2.74, "resistivity_times_mean_free_path_along_best_axis_1e-16_ohm_m2": 15.0, "resistivity_times_mean_free_path_along_worst_axis_1e-16_ohm_m2": 31.2, "spin_polarisation_of_current_percent": 4}, "ground_state": {"method": "r²SCAN", "program": "dft", "energy_above_hull_meV_per_atom": 0, "magnetic_order": "ferromagnetic", "kind_of_order_is_decided_in_this_method": false}, "notes_on_the_results": {"notes": ["The plasma frequency is 1.70 eV in the ab plane and 2.74 along c, with a root mean square of 2.10.", "The resistivity times λ is 31.2 × 10⁻¹⁶ Ω m² in the ab plane and 15.0 along c, with a harmonic mean of 23.0.", "The mean plasma frequency is 1.52 eV for the majority spin and 1.46 eV for the minority spin, which add in squares. In these sums the two spins have 0.45 and 0.40 states per eV and atom, with root-mean-square velocities of 1.89 and 1.92 × 10⁵ m/s. With one relaxation time, the current's spin polarisation is 4%, in favour of the majority spin.", "The remaining notes are on the crystal's structure and ground state.", "The magnetic order is undecided, since the lowest states are too close to rank with confidence. DFT often gives a metal weak moments that the real one lacks, so this one's may not be real."]}, "run_times": {"this_property": ["r²SCAN single point with band energies, 7 runs (16 atoms, 320 k-points, spin-polarised): from 23 s (bands at 42 k-points) to 4.0 min (bands at 210 k-points) on 16 vCPUs, summing to 13 min.", "BoltzTraP2, band interpolation and Boltzmann transport, 4 runs (16 atoms): from 4 s (18 bands, 42 irreducible k-points) to 6 s (19 bands, 468 irreducible k-points) on 4 vCPUs (Intel Xeon), summing to 20 s.", "Together these used 3.5 vCPU-hours."]}}